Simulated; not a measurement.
{"reaction": "Ir(C2H4)2Cp + HCl → Ir(C2H4)2Cl + CpH", "what": "Protolysis in the gas: the Cl of HCl takes the place of Cp on Ir, and that leaves with its H.", "abbreviations": {"CpH": "cyclopentadiene, C5H6", "Cp": "cyclopentadienyl, C5H5"}, "about": "One reaction of two uncharged molecules in the gas. The first is a precursor for atomic layer or chemical vapour deposition, a fragment of one or the product of its earlier exchanges, and the other a co-reactant, etchant, by-product or radical that it may meet. Such reactions run where doses overlap, and are only analogues of those on a surface. The reaction was listed by rule, so the same pair may react faster in another way, and its molecules may never have been made. Each is taken as a monomer, though some, such as BH3 and many of Al's, dimerise. Formulas show which atoms are joined, and no multiple bonds.", "method": {"program": "PySCF 2.15.1, in Gaussian basis sets with density fitting. Elements beyond Kr have scalar-relativistic core potentials, and lighter ones no relativity.", "search": "The learned potential OrbMol-v2 searched each molecule's shapes, conformers and spins. It sought the path from random guesses with the bonds half made, and by drawing the free molecules together, and followed each saddle down on both sides. Isomers of one complex are taken to interconvert freely.", "structures": "The lowest few forms of each molecule and the lowest path's saddles were relaxed in ωB97X-D3(BJ), in def2-TZVP with def2-SVP on C and H. So were that path's intermediates, and the reactants' complex and the deepest one where the potential binds them by over 34 kJ/mol, in one whole spin. That functional also gave the harmonic vibrations (by finite differences), the dipoles, the Mayer bond orders and the Hirshfeld charges, whose free atoms are spherical, spin-restricted Hartree–Fock ones.", "energies": "Single points on those structures in def2-TZVPD, with no counterpoise correction. ωB97M-V is the main method, and each molecule has the spin that is lowest in it. Open shells are unrestricted, and so is a singlet saddle, pair's complex or molecule with a partly filled d shell, where ωB97X-D3(BJ) finds that lower. Those states were tested for stability only in that functional, from which the others start. The d⁰ molecules of Cr, Ru and Os were tested too, unless a doubt says otherwise, but are taken as open shells only where all four functionals prefer that by 8 kJ/mol or more, since exact exchange favours it. Other singlet molecules are restricted and untested. r²SCAN has no exact exchange, and usually puts barriers too low. Spin–orbit coupling is left out, but for the levels of free O, OH and halogen atoms, which are from separate first-order PBE0 runs in our DFT code.", "thermal_terms": "Ideal gases at 1 bar, of rigid rotors with unscaled harmonic vibrations, each in one conformer. The entropy of modes under about 100 cm⁻¹ is damped by Grimme's formula. All the methods share these terms."}, "known_errors": ["Against measurements on small molecules, ωB97M-V missed three of our five marks. Its reaction enthalpies are off by 7 kJ/mol on average (8%) in 27 cases with no transition metal, which passed, and by 20 (24%) in 14 with one, which missed. Its 16 rates of abstraction are off threefold on average, which passed. Its 12 other rates are off twentyfold, and their changes between like cases by 106%, which missed. The worst are its only two of transition metals: Ti(NMe2)4 with NH3 is ten million times too slow, for no known reason, and Fe(CO)4 with H2, which changes spin, 20,000 times too fast. Its 20 activation energies are off by 7 kJ/mol (42%), which missed. In that order CCSD(T), which lacks that Ti case, is off by 6%, 16%, elevenfold, eightfold and 21%. Four more cases have no calculated rate. Nearly all the rates are of silanes and germanes, and none is of Mo, W, Ru, Rh or Ir, nor of an exchange between centres, a silylation, an addition to an oxo or a transfer of O.", "In 47 random cases with a rate, most of them small, a separate search from other random starts gave one over ten times higher in 1 (2%), by 300,000 times, and over ten times lower in 2.", "DFT refines only the potential's lowest saddle for a stage, unless that fails. "], "molecules": {"Ir(C2H4)2Cp": {"spin": "singlet", "reacting_bonds": ["Ir–C 2.19 Å, order 0.46; summed over that group's 5 donor atoms, 1.98"], "charges_e": ["Ir +0.20"], "dipole_D": 1.51, "symmetry_number": 1}, "HCl": {"spin": "singlet", "reacting_bonds": ["H–Cl 1.28 Å, order 0.99"], "dipole_D": 1.26, "symmetry_number": 1}, "Ir(C2H4)2Cl": {"spin": "singlet", "reacting_bonds": ["Ir–Cl 2.28 Å, order 0.83"], "charges_e": ["Ir +0.27"], "dipole_D": 3.87, "symmetry_number": 1}, "CpH": {"spin": "singlet", "reacting_bonds": ["H–C 1.11 Å, order 0.92"], "dipole_D": 0.49, "symmetry_number": 2}}, "reaction_enthalpy_at_298_K_kJ_mol": {"ωB97M-V": 122.5, "PW6B95-D3(BJ)": 114.2, "PBE0-D3(BJ)": 114.9, "r²SCAN-D4": 103.2, "range": "19.3 kJ/mol, 17% of their mean size", "signs": "agree"}, "of_which_zero_point_kJ_mol": 5.9, "reaction_entropy_at_298_K_J_mol_K": 41.4, "ωB97M-V_reaction_free_energy_at_1_bar_kJ_mol": {"100 °C": 106.9, "200 °C": 102.8, "300 °C": 98.8, "400 °C": 95.0}, "paths": [{"whole_spin": "singlet", "tries": 184, "path": "The lowest found, which DFT didn't confirm whole, so it has no rate. A lower one may exist.", "stages": [{"no_saddle_in_DFT": "The potential has one between the reactants' complex and the products' complex. DFT converged no saddle from it.", "electronic_energy_of_the_potentials_saddle_over_the_free_reactants_kJ_mol": {"ωB97M-V": 111.5, "PW6B95-D3(BJ)": 100.1, "PBE0-D3(BJ)": 90.6, "r²SCAN-D4": 74.6, "range": "36.9 kJ/mol, 39% of their mean size", "signs": "agree"}}], "lowest_complexes_found": [{"what": "the reactants' complex", "enthalpy_over_the_free_reactants_at_298_K_kJ_mol": {"ωB97M-V": -31.0, "PW6B95-D3(BJ)": -29.3, "PBE0-D3(BJ)": -33.8, "r²SCAN-D4": -33.7, "range": "4.5 kJ/mol, 14% of their mean size", "signs": "agree"}, "entropy_at_298_K_J_mol_K": -130.6, "parting": ["Ir–C 2.21 Å, order 0.44; summed over that group's 5 donor atoms, 1.98", "H–Cl 1.31 Å, order 0.88"], "forming": ["Ir–Cl 3.79 Å, order 0.03", "H–C 2.81 Å, order 0.00"], "charge_on_the_first_reactants_atoms_e": 0.08}]}], "doubts": ["Some of these results are doubtful; see the notes after them."], "notes_on_the_results": {"doubts": ["On the potential the singlet saddle's descent towards the reactants stops in a strained form, about 120 kJ/mol over them. The way between the two wasn't sought, so the barrier may be higher."]}, "run_times": ["search over shapes, conformers and spins, with the learned potential OrbMol-v2, 4 runs (2 to 23 atoms): 10 to 173 s each on 4 vCPUs (AMD EPYC, Intel Xeon).", "ωB97X-D3(BJ) relaxations and vibrations, and single points in four functionals, in PySCF, 2 runs (14 to 23 atoms): 787 to 2,157 s each on 8 vCPUs (AMD EPYC).", "ωB97X-D3(BJ) relaxations and vibrations, and single points in four functionals, in PySCF, 2 runs (2 to 11 atoms): 8 to 154 s each on 4 vCPUs (AMD EPYC).", "search for a reaction's path, with the learned potential OrbMol-v2, 2 runs (25 atoms): 1,116 to 1,179 s each on 16 vCPUs (AMD EPYC).", "ωB97X-D3(BJ) saddle search and vibrations, and single points in four functionals, in PySCF (25 atoms): 10,126 s on 8 vCPUs (AMD EPYC).", "ωB97X-D3(BJ) relaxation of a complex, its vibrations, and single points in four functionals, in PySCF (25 atoms): 3,937 s on 8 vCPUs (Intel Xeon)."]}